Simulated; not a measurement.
{"formula": "Nb3Mn3Ge2Si", "space_group": "P-62m", "property": "plasma frequency and Fermi velocity", "method": {"name": "r²SCAN", "program": "The DFT code and BoltzTraP2 26.3.1", "known_error": "In our tests on 28 metals, its plasma frequencies missed the measured ones by 13% in the median and were mostly too high, most of all in the magnets Fe and FeSn, at 1.7 and 2.6 times the measured."}, "notes": ["BoltzTraP2 interpolated the bands from 884 irreducible k-points. The sums over the Fermi surface are at 300 K, without spin–orbit coupling, averaged over magnetic domains. The plasma frequency is Drude's, unscreened. All electrons are taken to have one mean free path λ, which isn't calculated. Correlations that make electrons heavier are left out.", "These are the figures of the magnetic order that is given, and can change much with that order.", "The remaining notes are on the crystal's structure and ground state.", "A non-collinear magnetic order, of which none was calculated, may be lower.", "r²SCAN can give a metal moments that are too large, or that the real one lacks, and can choose the wrong order.", "r²SCAN's large moments on Mn made several metals' volumes over 5% too large in our tests."], "caution": "The crystal's structure or ground state is in some doubt; see the notes after the results.", "structure": {"cell": {"a": 6.592, "c": 3.607}, "sites": [["Nb", "3f", 0.4076, 0, 0], ["Mn", "3g", 0.7564, 0, 0.5], ["Ge", "2d", "1/3", "2/3", 0.5], ["Si", "1a", 0, 0, 0]], "relaxed_in": "r²SCAN", "starting_structure": "a guess, made by putting other elements into another crystal's structure, and relaxing or resizing it with learned potentials"}, "values": {"plasma_frequency_eV": 2.21, "rms_fermi_velocity_1e5_m_per_s": 2.42, "resistivity_times_mean_free_path_1e-16_ohm_m2": 27.5, "lowest_plasma_frequency_eV": 2.04, "highest_plasma_frequency_eV": 2.29, "resistivity_times_mean_free_path_along_best_axis_1e-16_ohm_m2": 27.1, "resistivity_times_mean_free_path_along_worst_axis_1e-16_ohm_m2": 28.2}, "ground_state": {"method": "r²SCAN", "program": "dft", "energy_above_hull_meV_per_atom": 0, "magnetic_order": "antiferromagnetic"}, "notes_on_the_results": {"notes": ["The plasma frequency is 2.29 eV in the ab plane and 2.04 along c, with a root mean square of 2.21. On their own k-mesh, these sums have 0.48 states per eV and atom at the Fermi level.", "The resistivity times λ is 27.1 × 10⁻¹⁶ Ω m² in the ab plane and 28.2 along c, with a harmonic mean of 27.5.", "The remaining notes are on the crystal's structure and ground state.", "In its magnetic order, a distortion shifts atoms by up to 0.02 Å, which is averaged out in the structure that is given."]}, "run_times": {"this_property": ["r²SCAN single point with band energies, 8 runs (18 atoms, 360 k-points, spin-polarised): from 50 s (bands at 60 k-points) to 3.1 min (bands at 442 k-points) on 16 vCPUs (AMD EPYC), summing to 17 min.", "BoltzTraP2, band interpolation and Boltzmann transport, 4 runs (18 atoms): from 3 s (16 bands, 60 irreducible k-points) to 11 s (18 bands, 884 irreducible k-points) on 4 vCPUs (AMD EPYC), summing to 25 s.", "Together these used 4.6 vCPU-hours."]}}